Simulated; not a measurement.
{"series": "Substitutional Zr at the 1/2⟨110⟩ edge dislocation in fcc elements", "what_changes": "the host", "about": "These values are gathered from the members' own records, and the series may have further members that aren't given here. A pair of members is compared in the methods that have both. The methods disagree on it if two put it in opposite orders, each by more than any stated margin, and it's otherwise too close to tell if one is within that margin. Signs are counted likewise. A percentage is null where the mean size is within the margin. Agreement between methods doesn't show that they're right.", "quantities": [{"quantity": "the binding energy at the best place found, in eV (positive for attraction)", "methods_and_checks": ["Plane-wave PAW DFT, on periodic arrays of dislocations 1 to 4 nm apart. PBEsol relaxed the structures, or RPBE those of Fe, Co and Ni, and the other methods are single points. This kind of calculation narrowly missed its check against measurements. r²SCAN gave 9 of 13 bindings within a factor of 1.5 (median error 18%), while H in Al, N in Fe, O in Ta and Ag in Al were 36 to 70% too weak. Differences between like cases had 13 of 16 signs right, but a median error of 53%, where 50% was allowed. That covers only the hosts Al, Fe, Ni, Cu, Ag, Ta and W."], "members": [{"member": "Al", "PBEsol": 0.22, "r²SCAN": 0.4, "RPBE": 0.22}, {"member": "Ni"}, {"member": "Cu", "r²SCAN": 0.6}, {"member": "Rh"}, {"member": "Pd", "RPBE": 0.15}, {"member": "Ag", "PBEsol": 0.12, "r²SCAN": 0.1, "RPBE": 0.03}, {"member": "Pt", "r²SCAN": 0.5}, {"member": "Au", "PBEsol": 0.07, "r²SCAN": 0.09, "RPBE": 0.06}]}]}